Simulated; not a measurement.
{"film": "amorphous In–Ga–Zn oxide (In:Ga:Zn = 3:1:2)", "defect": "a doubly ionised oxygen vacancy", "series": "Oxygen vacancies in whole cells of amorphous In–Ga–Zn oxides, from film to film", "method": "Plane-wave PAW DFT in our DFT code, at the one k-point (¼, ¼, ¼) and at the film's own fixed lattice. r²SCAN found the structures, with the middle of a smooth cutoff at 330 eV in the searches and then at 540 eV. HSE06, DD-PBE0 and HISS are single points at those structures, at 510 eV. DD-PBE0 has 1/ε∞ = 0.26 of exact exchange, by the film's calculated ε∞, and HISS is a double range-separated hybrid. An even number of electrons was relaxed without spin, and then tested for a lower magnetic state in r²SCAN, but not in the hybrids. \"HSE06, relaxed\" has each structure converged again in HSE06. The search alone was at the k-point (½, ½, ½). A site is named by the metals about its O in the perfect film. A vacancy's site is the O's place that is left over when all O are matched to those by the least movement. The vacancy was relaxed at every O, and again with each near O halfway into it. Further starts came from a learned potential, which relaxed nine hard shakes at every O, and annealed the 16 lowest sites for 16 ps at up to 900 K. The neutral vacancy was relaxed at every O and about the lowest ionised forms, with metals drawn together, but had no anneal of its own, which may raise the level. A neutral form counts only if it keeps its electrons, though one that gives them to the conduction band may lie lower. A minimum or a hop wasn't kept if its atoms that move over 0.5 Å (16 or more, for a neutral form) form a chain across the cell, and so join their own images. A glass can relax for good when it's disturbed. So at low or limiting minima the defect was undone and the film relaxed, and any gain of over 0.05 eV was added back there, and at each minimum that is nearer to that film than to the first. That test can miss a gain, so a low site may still owe some of its depth to one. It can also find a gain that a form hadn't taken, which puts that form too high. A vacancy's O was put back in its own place and in other holes, 24 of them for the lowest sites. Hops between those minima were then tried in rounds, the likeliest to carry the flow first, by nudged elastic bands, and each saddle was converged and relaxed down both sides. It gets the lesser of their gains, and lies no lower than either. A converged elastic band also joins its own ends, at its top, and a low one that failed to was run longer, with twice the images. A band can step over a narrow saddle or a gain, or pass through a minimum or a hop that spans the cell, and so may join its ends too low. A minimum's chain across the cell was counted from the first film. But once the search had ended, up to two refused minima of charge +2 were tested further, if they lay over 0.05 eV under the lowest and had no chain as counted from a film that had relaxed for good. Each was kept if it stayed that low after more tests for a gain, and also after allowing for its change against plain vacancies in a cell four times as large. A gain that those tests found was also added back at any kept minimum that is nearer to its film than to every earlier one. The long-range barrier is the top of the lowest way that was found from a site to its own periodic image, over the cell's lowest site, without the zero-point energy. The diffusivity D is that of one defect in equilibrium on the whole periodic network, as the mean of three axes. The search aims at the lowest way in any direction, so D is often that of one channel, which repeats from cell to cell. Rates are from harmonic transition-state theory with quantum modes and no thermal expansion, times Skodje and Truhlar's tunnelling factor for a parabolic barrier. A prefactor is one saddle's rate divided by exp(−barrier/kT), so it includes the zero-point energy, which the barrier leaves out. Every method's rate has r²SCAN's prefactor, in which any other mode within 15 cm⁻¹ of zero counts as 15. The modes are the whole cell's, at the search's settings. A site's share of the time includes its vibrations' free energy, and a rate from the lowest site counts only for that site's share. Only the sites and saddles that matter most were converged at 540 eV, and have their own hybrids and modes. The rest keep the search's energies, moved as those moved on average, though a hybrid can reorder them by a few tenths of an eV. A linear fit of ours, of the hybrids' energies to interatomic distances, then picked any further minima of charge +2 that a hybrid might put under the lowest, and up to three of those were converged too. One was passed over if it lay in another relaxed film, or if its own or a neighbour's undoing showed a gain in r²SCAN, or by that fit one of over half its depth in a hybrid. No value is the fit's. It also picked saddles to converge, where their assumed heights made a hybrid's way across seem too low or too high. A step's free energy is never taken as lower than that of either end. Where unconverged minima more than halved D in that way, the weightiest were converged too. A missed hop would make D too low, and a missed deeper site too high. A real film also has rarer and deeper sites than one cell, and other defects that trap, so fewer defects should move more slowly there. A formation energy has the Fermi level at the same method's conduction edge, with the atoms at rest, counts O from ½O₂ and H from ½H₂, and has Kumagai and Oba's correction for a charge's images, as the mean over the cell's converged structures at that charge. The level is the Fermi level at which the lowest forms that were found at the two charges tie, wherever they lie in the cell. It's counted from that edge, so one in the gap is negative. D is the vacancy's, as the net flow of O that it carries, and not a tracer's. D at the edge is for the Fermi level at the conduction edge, if the ionised vacancy freely becomes the cell's lowest neutral one, which is assumed not to move. That one's hops would raise it, and a lower neutral form would lower it. It leaves out the charge +1, and the change in vibrations between those two. In, Ga and Zn count as bonded to O within 2.65, 2.35 and 2.5 Å, and to H within 2.45, 2.2 and 2.25. A bond to O is broken or made if it passes that by 0.15 Å on both sides.", "film's_making": "The film is modelled by 7 cubic, periodic and stoichiometric cells of 168 atoms, with no surface and no hydrogen of their own. A learned potential cooled each from a melt, at 10 K/ps from 1,900 to 700 K, at no pressure. 1 more of this film's cells was dropped for beginning to crystallise. r²SCAN relaxed the cells to zero pressure, though a cube keeps a shear stress of about 1 GPa, and aged them: it put a vacancy (neutral, and +2) or a proton at each O, or a hydride beside each metal atom, relaxed, undid that and relaxed again, and kept any form that was over 0.04 eV lower with no O–O or metal–metal bond. A wider search can still find lower ones. A sputtered or ALD film isn't made so, and its structure may differ.", "known_errors": "An ionised vacancy's change fills much of so small a cell, so one cell's figures are rough. In six cells of different compositions, r²SCAN's search went on with more starts at every O, about 65% more hops and a longer anneal at 1,000 K. That found a lower way across in three, by 0.10 to 0.32 eV, and moved the barrier by 0.13 eV (root mean square; 9%) and D at 300 °C by 0.9 of a decade. In 12 cells the lowest site and the two weightiest saddles were converged again in a cell eight times as large, in r²SCAN at the lower cutoff and with no new search. The heights of 19 saddles moved by 0.27 eV (root mean square; 19% of the mean barrier), and by up to 0.8, while 5 didn't converge. None of those cells was of lowered density. A minimum that is nearer to several relaxed films than to the first takes the greatest of their gains, which may be too much. At the search's own sites every method takes r²SCAN's gain, which the lowest has in about a third of the cells. Some of a site's depth in a hybrid may be a gain of the film's that r²SCAN lacks. The remaining tests were of single hops in such films. At the full cutoff and with opposite finite differences, 12 hops' r²SCAN prefactors moved by 0.08 of a decade (root mean square; 20%), but the harmonic approximation itself wasn't tested. At the same structures, 31 r²SCAN barriers differed in VASP by 0.05 eV (root mean square; 6%). Against the RPA at the same structures, 36 barriers of defects with H were on average 12% lower in r²SCAN, and 7 to 8% in HSE06 and DD-PBE0, while HISS's scattered by 12%. For 24 of bare vacancies, the root mean square difference was 5% in HSE06 and DD-PBE0, 10% in r²SCAN and 14% in HISS.", "lab_check": "We found no measured barrier or rate that is known to be this defect's, so these values are unchecked. Models of films' anneals and transistors' drift that were built on like calculations have missed their tests against measurements.", "cell": {"name": "cell 7", "atoms": "In36 Ga12 Zn24 O96", "side_Å": 12.89, "film's_density_g/cm³": 6.19, "defects_per_cm³": "5e+20"}, "search": "700 relaxations and 720 tried hops gave 500 minima and 363 saddles that were kept. Of those, 7 sites and 13 tops were converged at 540 eV and kept, which in r²SCAN at 300 °C have 99% of the defect's time and 77% of the resistance. The main ones are given.", "lowest_sites": [{"site": "O 142 (Zn3)", "film's_change": {"furthest_move": "Zn by 1.53 Å", "move_over_0.5_Å": "3 Zn, 8 O, 1 Ga and 2 In", "bonds_broken": "6 In–O, 1 Ga–O and 5 Zn–O", "bonds_made": "3 In–O, 1 Ga–O and 6 Zn–O"}, "over_the_lowest_eV": {"r²SCAN": 0.0, "HSE06": 0.01, "DD-PBE0": 0.01, "HISS": 0.08, "HSE06, relaxed": 0.0}, "share_of_the_defect's_time_in_r²SCAN": {"100 °C": "13%", "400 °C": "5%"}}, {"site": "O 142 (Zn3)", "film's_change": {"furthest_move": "Zn by 1.49 Å", "move_over_0.5_Å": "3 Zn, 9 O, 2 In and 1 Ga", "bonds_broken": "6 In–O and 5 Zn–O", "bonds_made": "2 In–O, 1 Ga–O and 7 Zn–O"}, "over_the_lowest_eV": {"r²SCAN": 0.01, "HSE06": 0.1, "DD-PBE0": 0.11, "HISS": 0.25, "HSE06, relaxed": 0.09}, "share_of_the_defect's_time_in_r²SCAN": {"100 °C": "10%", "400 °C": "4%"}}, {"site": "O 142 (Zn3)", "film's_change": {"furthest_move": "Zn by 1.47 Å", "move_over_0.5_Å": "3 Zn, 7 O and 1 In", "bonds_broken": "3 In–O and 5 Zn–O", "bonds_made": "1 In–O and 5 Zn–O"}, "over_the_lowest_eV": {"r²SCAN": 0.02, "HSE06": 0.1, "DD-PBE0": 0.11, "HISS": 0.24, "HSE06, relaxed": 0.09}, "share_of_the_defect's_time_in_r²SCAN": {"100 °C": "52%", "400 °C": "24%"}}, {"site": "O 142 (Zn3)", "film's_change": {"furthest_move": "Zn by 1.55 Å", "move_over_0.5_Å": "4 Zn, 12 O, 1 Ga and 2 In", "bonds_broken": "8 In–O, 1 Ga–O and 5 Zn–O", "bonds_made": "4 In–O, 1 Ga–O and 7 Zn–O"}, "over_the_lowest_eV": {"r²SCAN": 0.04, "HSE06": 0.0, "DD-PBE0": 0.0, "HISS": 0.0, "HSE06, relaxed": 0.0}, "share_of_the_defect's_time_in_r²SCAN": {"100 °C": "1%", "400 °C": "1%"}}, {"site": "O 142 (Zn3)", "film's_change": {"furthest_move": "O by 1.41 Å", "move_over_0.5_Å": "3 O, 3 Zn and 1 In", "bonds_broken": "1 In–O and 2 Zn–O", "bonds_made": "1 In–O and 5 Zn–O"}, "over_the_lowest_eV": {"r²SCAN": 0.18, "HSE06": 0.34, "DD-PBE0": 0.35, "HISS": 0.55, "HSE06, relaxed": 0.32}, "share_of_the_defect's_time_in_r²SCAN": {"100 °C": "11%", "400 °C": "35%"}}], "lowest_way_across_in_r²SCAN": {"steps": 9, "sites": "O 80 (In4), O 78 (In3Zn), O 142 (Zn3), O 141 (InZn2), O 80 (In4)"}, "limiting_steps": [{"step": "the film rearranges about the defect", "top": "a saddle", "sites": ["In3Zn"], "O_moves_Å": 1.49, "film's_change": {"furthest_move": "O by 1.49 Å", "move_over_0.5_Å": "3 O and 2 In", "bonds_broken": "4 In–O and 1 Zn–O", "bonds_made": "3 In–O"}, "moving_O's_metals": "In at 2.14 Å (5 O), In at 2.17 Å (5 O), In at 2.36 Å (5 O), In at 2.57 Å (5 O)", "atoms_within_3.5_Å_of_the_moving_O_xyz": "O 0.00 0.00 0.00; In 0.35 0.66 -2.00; In -0.71 -1.88 -0.81; In -0.78 1.75 1.37; In 2.06 0.03 1.53; O 1.30 2.06 1.09; O 1.06 -1.44 -2.19; O -1.68 -2.18 1.19; O -2.45 0.58 1.70; O 2.49 0.95 -1.54; O -1.84 -0.91 -2.30; Zn 2.73 -1.02 -1.18; O 0.75 -0.17 3.11; Zn -0.36 -1.83 2.62; O 0.35 2.79 -1.82; O 1.09 -2.78 1.66", "imaginary_wavenumber_cm⁻¹": 44, "over_the_lowest_site_eV": {"r²SCAN": 1.55, "HSE06": 1.72, "DD-PBE0": 1.74, "HISS": 2.04, "HSE06, relaxed": 1.72}, "prefactor_from_r²SCAN's_lowest_site_THz": {"100 °C": 38.0, "200 °C": 31.0, "300 °C": 28.0, "400 °C": 26.0}, "share_of_the_network's_resistance_in_r²SCAN": {"100 °C": "39%", "400 °C": "21%"}}, {"step": "O moves into the vacancy", "top": "a saddle", "sites": ["In3Zn", "In3Zn"], "O_moves_Å": 1.82, "film's_change": {"furthest_move": "O by 1.82 Å", "move_over_0.5_Å": "3 O, 1 Zn and 1 In", "bonds_broken": "2 In–O and 1 Zn–O", "bonds_made": "2 In–O"}, "moving_O's_metals": "In at 2.08 Å (5 O), In at 2.21 Å (5 O), In at 2.32 Å (5 O)", "atoms_within_3.5_Å_of_the_moving_O_xyz": "O 0.00 0.00 0.00; In 1.30 0.32 -1.60; In 0.18 1.33 1.76; In 0.04 -2.26 -0.50; Zn -2.36 0.84 0.62; O -1.55 0.13 2.30; O -1.04 -1.73 -2.17; O 2.30 1.30 1.51; O 1.90 -1.83 -1.55; O -0.63 -2.56 1.57; O -3.10 -0.90 0.21; O 1.51 2.45 -1.48; Ga -2.27 -1.68 1.78; O -0.13 3.23 0.84", "imaginary_wavenumber_cm⁻¹": 80, "over_the_lowest_site_eV": {"r²SCAN": 1.49, "HSE06": 1.59, "DD-PBE0": 1.62, "HISS": 1.83, "HSE06, relaxed": 1.59}, "prefactor_from_r²SCAN's_lowest_site_THz": {"100 °C": 21.0, "200 °C": 19.0, "300 °C": 17.0, "400 °C": 17.0}, "share_of_the_network's_resistance_in_r²SCAN": {"100 °C": "14%", "400 °C": "13%"}}, {"step": "O moves into the vacancy", "top": "a saddle", "sites": ["In3Zn", "In2Zn2"], "O_moves_Å": 1.52, "film's_change": {"furthest_move": "O by 1.52 Å", "move_over_0.5_Å": "10 O and 1 Zn", "bonds_broken": "5 In–O and 1 Zn–O", "bonds_made": "2 In–O and 5 Zn–O"}, "moving_O's_metals": "In at 2.06 Å (5 O), In at 2.32 Å (5 O), In at 2.45 Å (6 O), Zn at 2.46 Å (5 O)", "atoms_within_3.5_Å_of_the_moving_O_xyz": "O 0.00 0.00 0.00; In 1.42 -1.27 -0.79; In -1.34 -0.12 1.89; In 0.15 1.42 -1.99; Zn 1.68 0.97 1.52; Zn -1.68 -1.48 -1.43; O -2.46 1.24 0.82; O -0.08 1.37 2.56; O 2.53 -0.98 1.06; O 1.65 0.06 -2.43; O -1.69 0.23 -2.41; In -0.85 2.76 1.11; O -1.33 -2.14 1.96; O -1.18 2.79 -1.02; Zn -2.70 1.42 -1.21; O -0.30 -2.24 -2.56; O 1.39 3.01 1.06", "imaginary_wavenumber_cm⁻¹": 126, "over_the_lowest_site_eV": {"r²SCAN": 1.69, "HSE06": 1.86, "DD-PBE0": 1.89, "HISS": 2.24, "HSE06, relaxed": 1.84}, "prefactor_from_r²SCAN's_lowest_site_THz": {"100 °C": 9100.0, "200 °C": 6400.0, "300 °C": 5300.0, "400 °C": 4800.0}, "share_of_the_network's_resistance_in_r²SCAN": {"100 °C": "16%", "400 °C": "5%"}}, {"step": "O moves into the vacancy", "top": "a saddle", "sites": ["In3Zn", "Zn3"], "O_moves_Å": 1.55, "film's_change": {"furthest_move": "O by 1.55 Å", "move_over_0.5_Å": "6 O and 1 Zn", "bonds_broken": "1 In–O, 1 Ga–O and 1 Zn–O", "bonds_made": "1 In–O, 1 Ga–O and 2 Zn–O"}, "moving_O's_metals": "Zn at 1.83 Å (4 O), Zn at 2.05 Å (4 O), In at 2.11 Å (5 O), Ga at 2.24 Å (5 O)", "atoms_within_3.5_Å_of_the_moving_O_xyz": "O 0.00 0.00 0.00; Zn -0.30 1.76 0.41; Zn 0.30 -1.73 1.04; In -0.37 -0.99 -1.83; Ga 2.12 -0.04 -0.72; O 1.32 -1.91 -0.55; O 1.66 1.54 -1.66; O 0.83 2.16 1.97; O -2.14 -1.78 -1.23; O -2.16 1.92 1.32; O 3.09 0.44 0.78; Zn 1.97 0.64 2.51; O 1.23 -1.35 2.70", "imaginary_wavenumber_cm⁻¹": 92, "over_the_lowest_site_eV": {"r²SCAN": 1.52, "HSE06": 1.68, "DD-PBE0": 1.71, "HISS": 1.99, "HSE06, relaxed": 1.69}, "prefactor_from_r²SCAN's_lowest_site_THz": {"100 °C": 5.2, "200 °C": 4.3, "300 °C": 3.8, "400 °C": 3.6}, "share_of_the_network's_resistance_in_r²SCAN": {"100 °C": "2%", "400 °C": "5%"}, "sets_the_barrier_in": ["HSE06", "DD-PBE0", "HISS", "HSE06, relaxed"]}, {"step": "O moves into the vacancy", "top": "a saddle", "sites": ["InZn2", "In4"], "O_moves_Å": 2.11, "film's_change": {"furthest_move": "O by 2.11 Å", "move_over_0.5_Å": "3 O and 1 In", "bonds_broken": "7 In–O", "bonds_made": "3 In–O and 1 Zn–O"}, "moving_O's_metals": "In at 2.05 Å (5 O), In at 2.05 Å (5 O), In at 2.22 Å (6 O)", "atoms_within_3.5_Å_of_the_moving_O_xyz": "O 0.00 0.00 0.00; In -0.63 1.80 0.74; In 0.23 -0.59 -1.95; In 0.55 -1.04 1.88; O 2.11 -1.46 0.48; O -0.88 0.52 2.49; In 3.04 0.40 0.47; O -1.67 2.45 -1.03; O 0.76 1.27 -2.85; Zn -2.77 0.78 -1.46; O -0.63 -2.57 -1.90; O -1.70 -0.18 -2.92; O 2.29 0.52 2.45; O 0.96 2.99 1.50; O -3.36 0.89 0.37", "imaginary_wavenumber_cm⁻¹": 61, "over_the_lowest_site_eV": {"r²SCAN": 1.52, "HSE06": 1.55, "DD-PBE0": 1.56, "HISS": 1.69, "HSE06, relaxed": 1.55}, "prefactor_from_r²SCAN's_lowest_site_THz": {"100 °C": 0.17, "200 °C": 0.17, "300 °C": 0.18, "400 °C": 0.18}, "share_of_the_network's_resistance_in_r²SCAN": {"100 °C": "1%", "400 °C": "0%"}, "sets_the_barrier_in": ["r²SCAN"]}], "long-range_barrier_eV": {"r²SCAN": 1.52, "HSE06": 1.68, "DD-PBE0": 1.71, "HISS": 1.99, "HSE06, relaxed": 1.69}, "its_range_across_methods": {"eV": 0.47, "percent_of_their_mean": 27}, "that_barrier_plus_the_lowest_site's_formation_energy_eV": {"r²SCAN": 2.97, "HSE06": 3.03, "DD-PBE0": 3.73, "HISS": 4.03, "HSE06, relaxed": 3.14}, "plainly_relaxed_vacancies_over_the_lowest_site_in_r²SCAN_eV": {"least": 0.23, "median": 1.61}, "level_(+2/0)_between_the_lowest_forms,_from_the_conduction_edge_eV": {"r²SCAN": 0.76, "HSE06": 0.66, "DD-PBE0": 0.34, "HISS": 0.47, "HSE06, relaxed": 0.63}, "diffusivity": {"100 °C": {"log10_of_D_in_cm²/s": {"r²SCAN": -22.3, "HSE06": -23.6, "DD-PBE0": -23.9, "HISS": -26.9, "HSE06, relaxed": -23.7}, "range_in_decades": 4.5, "log10_of_D_at_the_edge": "the same"}, "200 °C": {"log10_of_D_in_cm²/s": {"r²SCAN": -18.1, "HSE06": -18.9, "DD-PBE0": -19.1, "HISS": -21.2, "HSE06, relaxed": -18.9}, "range_in_decades": 3.1, "log10_of_D_at_the_edge": "the same"}, "300 °C": {"log10_of_D_in_cm²/s": {"r²SCAN": -15.3, "HSE06": -15.8, "DD-PBE0": -16.0, "HISS": -17.5, "HSE06, relaxed": -15.9}, "range_in_decades": 2.2, "log10_of_D_at_the_edge": "the same"}, "400 °C": {"log10_of_D_in_cm²/s": {"r²SCAN": -13.4, "HSE06": -13.7, "DD-PBE0": -13.8, "HISS": -15.0, "HSE06, relaxed": -13.7}, "range_in_decades": 1.6, "log10_of_D_at_the_edge": "the same"}}, "Arrhenius_fit_of_D": {"activation_energy_eV": {"r²SCAN": 1.48, "HSE06": 1.65, "DD-PBE0": 1.68, "HISS": 1.97, "HSE06, relaxed": 1.65}, "log10_of_D0_in_cm²/s": {"r²SCAN": -2.3, "HSE06": -1.3, "DD-PBE0": -1.2, "HISS": -0.2, "HSE06, relaxed": -1.3}}, "notes": ["The defect was undone at 79 minima of charge +2, and the film gained under 0.05 eV at each."], "run_times": ["rough r²SCAN relaxations of a search, in our DFT code, 18 runs (168 atoms): 42 to 311 s each on 8 vCPUs (AMD EPYC).", "rough r²SCAN searches for saddles, from guesses or nudged elastic bands, with their descents, in our DFT code, 226 runs (167 atoms): 24 to 150 s each on one H200.", "rough r²SCAN searches for saddles, from guesses or nudged elastic bands, with their descents, in our DFT code, 14 runs (167 atoms): 30 to 130 s each on one H100.", "rough r²SCAN relaxations of a search, in our DFT code, 201 runs (168 atoms): 8 to 52 s each on one H200.", "rough r²SCAN relaxations of a search, in our DFT code, 13 runs (168 atoms): 9 to 33 s each on one H100.", "rough r²SCAN nudged elastic bands with twice the images, and their saddles and descents, in our DFT code (167 atoms): 42 s on one H100.", "rough r²SCAN nudged elastic bands with twice the images, and their saddles and descents, in our DFT code, 2 runs (167 atoms): 80 to 81 s each on one H200.", "r²SCAN relaxation and single point, in our DFT code, 7 runs (167 atoms): 13 to 20 s each on one H200.", "single points in HSE06, DD-PBE0, HISS, with the search for lower states, in our DFT code, 18 runs (167 atoms): 38 to 67 s each on one H200.", "HSE06 relaxation and single point, in our DFT code, 7 runs (167 atoms): 21 to 29 s each on one H200.", "the whole cell's rough r²SCAN force constants, by finite differences, in our DFT code, 18 runs (167 atoms): 126 to 177 s each on one H200.", "single points in HSE06, DD-PBE0, HISS, with the search for lower states, in our DFT code, 2 runs (167 atoms): 46 to 48 s each on one H100.", "r²SCAN saddle search and single point, in our DFT code, 12 runs (167 atoms): 14 to 26 s each on one H200.", "HSE06 saddle search and single point, in our DFT code, 12 runs (167 atoms): 26 to 69 s each on one H200.", "the whole cell's rough r²SCAN force constants, by finite differences, in our DFT code, 2 runs (167 atoms): 140 to 162 s each on one H100.", "the molecule O₂ in each method, in our DFT code (2 atoms): 46 s on one H200.", "r²SCAN saddle search and single point, in our DFT code (167 atoms): 281 s on 8 vCPUs (AMD EPYC).", "HSE06 saddle search and single point, in our DFT code (167 atoms): 38 s on one H100."]}